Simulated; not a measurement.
{"material": "Cmcm TiSi₂(010) on Cmc2₁ SrBi₂Ta₂O₉(100)", "family": "metals on semiconductors and insulators", "design": {"substrate": "SrBi2Ta2O9", "film": "TiSi2 Cmcm", "fit": 1}, "method": "One abrupt interface between two stoichiometric slabs in vacuum, at 0 K, with the film strained to the substrate. Indices are on the axes of each space group's standard setting. Each crystal was relaxed beforehand in r²SCAN+rVV10 in VASP. The learned potential PET-MAD ranked its faces and endings, and with D3 chose the arrangement, and but for magnetic metals and some other magnets set the film's thinning and inner displacements and each slab's far face, which DFT holds as they are. r²SCAN+rVV10 in our DFT code (PAW, 480 eV, dipole correction) relaxed up to 6 Å on each side of the interface, and the same atoms of each slab alone, for up to three pairs of endings. The values are those of the pair with the highest work of separation less the cost of its two cuts, which is the potential's less what the bare slabs gain in DFT. Band edges are those of the unstrained bulk crystals in HSE06, plus any spin–orbit shift from r²SCAN in VASP, lined up by the atoms' potentials in each slab's middle, and followed to the interface along any field there.", "check_against_measurements": {"summary": "The barriers were compared with published measurements on 249 pairs, whatever face was measured and with a pair's two barriers related by its measured gap, and were 0.45 eV off for electrons and 0.53 for holes (root mean square), with the largest misses on wide gaps. Their differences between two substrates under one metal beat predicting none, though for electrons only narrowly without the gaps of over 5 eV, but those between two metals on one substrate didn't: they were 0.44 eV off against 0.38, though 70% of those measured at 0.2 eV or more had the right sign. The works were compared with those of 62 pairs, mostly from liquid drops on ceramics or glass and then raised by 28% (the median by which the solid metals' calculated surface energies exceed their liquids' measured surface tensions), and were 0.76 J/m² too high on average, most of all on nitrides, SiC and diamond, and their differences were worse than predicting none (1.04 against 0.54 J/m²). The dipole is unchecked. Where two metals' barriers were calculated to differ by 0.65 eV or more, the measured difference was typically a third of that, so a ranking of metals is the calculation's, and may not hold in real contacts. The 25 electron barriers that were calculated at 0.6 eV or less, with 1.5 eV or more for holes, were 0.5 eV too low on average. About a fifth of the library was added after this comparison: most of its magnets, ordered alloys and semimetals, every crystal of over 24 atoms, and those with Pr, Nd or a noble gas. Eleven electron barriers with those metals, seven of them Cr's, were then 0.77 eV off, or 0.43 without Cr on BN, which was 2.2 eV too low. Three more were stopped unfinished.", "properties": {"electron barrier": {"bar": "missed, with an error in a change of substrate of 0.63 eV, against a bar of 0.40 and 1.31 for predicting no change", "least_change_taken_as_resolved": "0.65 eV"}, "hole barrier": {"bar": "missed, with an error in a change of substrate of 0.80 eV, against a bar of 0.40 and 1.71 for predicting no change", "least_change_taken_as_resolved": "0.8 eV"}}, "failed": {"a barrier's change between two metals on one substrate": "an error of 0.44 eV, against a bar of 0.40 and 0.38 for predicting no change", "work of separation": "an error in a change of 1.04 J/m², against a bar of 0.45 and 0.54 for predicting no change"}}, "known_limit": "Against measurements of liquid metals on crystals with a gap, this method's works of separation did worse than predicting no change. They are those of ideal, clean faces, and can be many times the measured ones, above all on diamond, SiC and nitrides. Our DFT code often warns that a k-mesh, which is shifted off Γ, lacks the crystal's symmetry. For 107 bulk crystals with that warning, the HSE06 gaps were within 0.1 eV of VASP's. Its effect on the slabs is untested.", "warnings": ["Only those faces of SrBi₂Ta₂O₉ that have small cells were tried, so it may have one of lower energy.", "Nothing tests how far the two crystals would react in time, or whether this interface could be grown. Other faces, endings or oxygen contents can give very different values."], "caution": "Some of these results are doubtful; see the notes after them.", "substrate": {"formula": "SrBi2Ta2O9", "space_group": "Cmc2_1", "lattice_lengths_A": [24.755, 5.533, 5.518], "face": "(100)", "cells_in_the_ending": 1, "outer_planes_before_relaxing": "O₂, Bi₂ at 1.3 Å, O₂ at 2.3 Å (the cut goes through a plane of O₄, and leaves it partly filled, with O₂)", "on_the_relaxed_bare_face": "each element's outermost atom lies at a depth of 0.0 Å for O, 1.1 Å for Bi, 4.2 Å for Ta and 6.3 Å for Sr", "hse06_gap_eV": 3.74, "r2scan_rvv10_gap_without_spin_orbit_coupling_eV": 2.9, "spin_orbit_coupling_included": true, "bare_ionisation_energy_eV": 8.63, "bare_electron_affinity_eV": 4.89}, "film": {"formula": "TiSi2", "space_group": "Cmcm", "lattice_lengths_A": [3.522, 13.501, 3.563], "face": "(010)", "cells_in_the_ending": 1, "outer_planes_before_relaxing": "Ti, Si at 0.6 Å, Si at 2.2 Å, Ti at 2.8 Å", "on_the_relaxed_bare_face": "each element's outermost atom lies at a depth of 0.0 Å for Ti and 0.1 Å for Si", "note": "The lattice lengths are the unstrained crystal's, and the bare levels the strained film's.", "bare_work_function_eV": 3.72}, "fit": "5 cells of TiSi₂(010) on 2 of SrBi₂Ta₂O₉(100), with [10-2] along [01-1], in 61.1 Å² and 172 atoms; the film is strained by −0.9% and −1.8% in the plane and +0.8% along its normal", "values": {"electron_barrier_eV": 0.47, "hole_barrier_eV": 3.27, "work_of_separation_J_per_m2": 2.66, "shortest_distance_across_A": 1.76, "interface_dipole_eV": -1.64}, "standard_errors": {}, "definitions": {"electron_barrier_eV": "The substrate's conduction edge less the Fermi level.", "hole_barrier_eV": "The Fermi level less the substrate's valence edge.", "work_of_separation_J_per_m2": "The energy to part the interface into two relaxed slabs, with the film still strained.", "shortest_distance_across_A": "The shortest distance between an atom of the substrate and one of the film.", "interface_dipole_eV": "How far joining raises the film's levels against the substrate's, from where a common vacuum level puts them."}, "search": ["the learned potential PET-MAD, with D3's dispersion, relaxed 30 placings of 3 pairs of endings, and has a work of separation of 2.77 J/m² for this one", "SrBi₂Ta₂O₉ ends, before relaxing and in one cell of its face, in O₂, Bi₂ at 1.3 Å, O₂ at 2.3 Å (the cut goes through a plane of O₄, and leaves it partly filled, with O₂)", "TiSi₂ ends, before relaxing and in one cell of its face, in Ti, Si at 0.6 Å, Si at 2.2 Å, Ti at 2.8 Å"], "other_endings": ["in the same DFT with TiSi₂ ending in Si, Ti at 0.6 Å, Si₂ at 2.6 Å, which ranks 0.27 J/m² behind: electron barrier 0.79 eV, hole barrier 2.94 eV, dipole −1.45 eV and work of separation 2.22 J/m², with a bare work function of 4.24 eV for TiSi₂ and Si–O nearest across (its joined cell's furthest atom, of O, moved 1.88 Å; less sure, for a rearranged joined cell and the start of a reaction or of mixing)", "in the same DFT with TiSi₂ ending in Si₂, Ti at 2.0 Å, Si at 2.6 Å, which ranks 0.83 J/m² behind: electron barrier 0.68 eV, hole barrier 3.05 eV, dipole −0.26 eV and work of separation 1.85 J/m², with a bare work function of 5.32 eV for TiSi₂ and Si–O nearest across (its joined cell's furthest atom, of Bi, moved 1.21 Å; less sure, for a rearranged joined cell)"], "bonding": "shortest distance across 1.76 Å (Ti–O, the film's atom first); contacts within 1.17 times their covalent radii and 0.7 Å of both atoms' shortest: Ti–O 6.6 per nm² at 1.76–1.87 Å, Ti–Bi 3.3 per nm² at 2.72–3.26 Å, Si–Bi 1.6 per nm² at 3.01 Å", "structure": {"cell_A": [[5.518, 5.533, 0.0], [-5.518, 5.533, 0.0], [0.0, 0.0, 51.84]], "symbols": "O O Bi Bi O O Ta Ta O O O O Sr Sr O O O O O O Ta Ta O O Bi Bi O O O O Bi Bi O O Ta Ta O O O O Sr Sr O O O O Ta Ta O O O O Bi Bi O O O O Bi Bi O O Ta Ta O O O O Sr Sr O O O O O O Ta Ta O O Bi Bi O O O O Bi Bi O O Ta Ta O O O O Sr Sr O O O O Ta Ta O O O O Bi Bi O O Si Si Ti Si Si Ti Si Si Ti Si Si Ti Si Si Ti Si Si Ti Si Si Ti Si Si Ti Si Si Ti Si Si Ti Si Si Ti Si Si Ti Si Si Ti Si Si Ti Si Si Ti Si Si Ti Si Si Ti Si Si Ti Si Si Ti Si Si Ti", "substrate_atoms": 112, "positions_from_the_learned_potential_A": [[-4.12, 5.88, 6.81], [4.15, 5.21, 6.81], [-0.22, 6.48, 7.92], [2.54, 4.6, 7.9], [-2.65, 6.31, 9.22], [0.11, 4.76, 9.22], [-2.68, 6.89, 11.02], [0.07, 4.18, 11.02], [-1.22, 8.24, 10.96], [1.53, 2.82, 10.96], [-4.07, 5.57, 11.48], [4.2, 5.49, 11.48], [2.79, 4.14, 13.09], [0.03, 1.39, 13.09], [0.13, 3.92, 13.09], [-2.63, 7.14, 13.09], [4.17, 5.45, 14.81], [-4.11, 5.62, 14.81], [1.6, 2.88, 15.19], [-1.15, 8.18, 15.19], [0.07, 4.16, 15.2], [-2.69, 6.91, 15.2], [0.15, 4.5, 17.04], [-2.61, 6.57, 17.04], [2.55, 4.32, 18.04], [-0.21, 6.75, 18.04], [1.3, 2.82, 19.25], [-1.46, 8.25, 19.25], [4.06, 5.48, 19.31], [-4.22, 5.59, 19.31], [-0.21, 9.52, 20.53], [-2.97, 7.08, 20.53], [2.91, 3.8, 21.52], [0.15, 1.73, 21.52], [2.83, 4.14, 23.37], [0.07, 1.39, 23.37], [4.36, 5.42, 23.37], [-3.91, 5.65, 23.37], [1.41, 2.85, 23.76], [-1.35, 8.22, 23.76], [-2.73, 6.91, 25.47], [0.03, 4.16, 25.47], [0.13, 1.16, 25.47], [2.89, 4.38, 25.47], [-1.34, 8.24, 27.12], [1.41, 2.83, 27.25], [0.09, 1.39, 27.56], [2.81, 4.15, 27.53], [-3.97, 5.59, 27.47], [4.34, 5.42, 27.57], [0.15, 1.42, 29.48], [3.07, 3.82, 29.38], [0.99, 3.02, 30.9], [-0.47, 10.05, 30.06], [3.79, 5.15, 31.66], [0.42, 6.06, 31.69], [1.39, 5.88, 6.81], [-1.36, 5.21, 6.81], [-0.22, 0.95, 7.92], [-2.98, 4.6, 7.9], [2.87, 6.31, 9.22], [0.11, 10.29, 9.22], [2.83, 6.89, 11.02], [0.07, 9.71, 11.02], [-1.22, 2.71, 10.96], [1.53, 8.35, 10.96], [1.44, 5.57, 11.48], [-1.31, 5.49, 11.48], [-2.73, 4.14, 13.09], [0.03, 6.92, 13.09], [0.13, 9.46, 13.09], [2.89, 7.14, 13.09], [-1.35, 5.45, 14.81], [1.41, 5.62, 14.81], [1.6, 8.42, 15.19], [-1.15, 2.65, 15.19], [0.07, 9.69, 15.2], [2.83, 6.91, 15.2], [0.15, 10.03, 17.04], [2.91, 6.57, 17.04], [-2.97, 4.32, 18.04], [-0.21, 1.22, 18.04], [1.3, 8.35, 19.25], [-1.46, 2.71, 19.25], [-1.46, 5.48, 19.31], [1.3, 5.59, 19.31], [-0.21, 3.98, 20.53], [2.55, 7.08, 20.53], [-2.61, 3.8, 21.52], [0.15, 7.27, 21.52], [-2.69, 4.14, 23.37], [0.07, 6.93, 23.37], [-1.15, 5.42, 23.37], [1.6, 5.65, 23.37], [1.41, 8.38, 23.76], [-1.35, 2.68, 23.76], [2.79, 6.91, 25.47], [0.03, 9.69, 25.47], [0.13, 6.69, 25.47], [-2.63, 4.38, 25.47], [-1.31, 2.7, 27.21], [1.45, 8.34, 27.04], [0.07, 6.97, 27.53], [-2.68, 4.14, 27.56], [1.57, 5.63, 27.6], [-1.19, 5.47, 27.6], [0.21, 7.59, 29.34], [-2.93, 3.68, 29.34], [2.03, 7.49, 30.58], [-2.24, 6.29, 31.2], [-1.14, 2.81, 31.69], [0.99, 9.07, 31.64], [-0.42, 4.52, 45.03], [-2.62, 3.41, 45.03], [-2.07, 5.07, 42.99], [-0.97, 2.86, 42.49], [-3.73, 5.62, 40.86], [-2.63, 3.41, 40.23], [-2.07, 5.07, 38.26], [-0.97, 2.86, 38.25], [-0.42, 4.52, 36.28], [-2.63, 3.42, 35.67], [-2.1, 5.07, 34.01], [1.23, 9.46, 33.45], [4.0, 6.73, 45.03], [1.79, 5.62, 45.03], [2.34, 7.28, 42.99], [3.44, 5.07, 42.49], [0.68, 7.83, 40.86], [1.79, 5.62, 40.23], [2.34, 7.28, 38.27], [3.45, 5.07, 38.25], [4.0, 6.73, 36.28], [1.79, 5.62, 35.69], [2.35, 7.27, 34.09], [0.14, 6.16, 33.42], [2.89, 3.41, 45.03], [0.69, 2.3, 45.03], [1.24, 3.96, 42.99], [-3.18, 7.28, 42.49], [-0.42, 4.51, 40.86], [0.68, 2.3, 40.23], [1.24, 3.96, 38.26], [-3.18, 7.28, 38.25], [2.9, 3.41, 36.29], [0.7, 2.31, 35.66], [1.25, 3.98, 34.03], [-0.98, 2.85, 33.45], [-3.73, 5.62, 45.03], [-0.41, 10.05, 45.03], [0.13, 0.64, 42.99], [1.24, 9.5, 42.49], [3.99, 6.73, 40.86], [-0.42, 10.05, 40.23], [0.13, 0.65, 38.27], [1.24, 9.5, 38.25], [-3.74, 5.62, 36.28], [-0.42, 10.05, 35.67], [0.17, 0.63, 34.04], [3.5, 5.08, 33.42], [0.68, 7.84, 45.03], [-1.52, 6.73, 45.03], [-0.97, 8.39, 42.99], [0.13, 6.18, 42.49], [2.89, 3.41, 40.86], [-1.52, 6.73, 40.23], [-0.97, 8.39, 38.27], [0.13, 6.17, 38.25], [0.68, 7.83, 36.28], [-1.54, 6.72, 35.64], [-0.98, 8.4, 34.05], [-3.19, 7.31, 33.53]], "relaxed_positions_A": [[-4.12, 5.88, 6.81], [4.15, 5.21, 6.81], [-0.22, 6.48, 7.92], [2.54, 4.6, 7.9], [-2.65, 6.31, 9.22], [0.11, 4.76, 9.22], [-2.68, 6.89, 11.02], [0.07, 4.18, 11.02], [-1.22, 8.24, 10.96], [1.53, 2.82, 10.96], [-4.07, 5.57, 11.48], [4.2, 5.49, 11.48], [2.79, 4.14, 13.09], [0.03, 1.39, 13.09], [0.13, 3.92, 13.09], [-2.63, 7.14, 13.09], [4.17, 5.45, 14.81], [-4.11, 5.62, 14.81], [1.6, 2.88, 15.19], [-1.15, 8.18, 15.19], [0.07, 4.16, 15.2], [-2.69, 6.91, 15.2], [0.15, 4.5, 17.04], [-2.61, 6.57, 17.04], [2.55, 4.32, 18.04], [-0.21, 6.75, 18.04], [1.3, 2.82, 19.25], [-1.46, 8.25, 19.25], [4.06, 5.48, 19.31], [-4.22, 5.59, 19.31], [-0.21, 9.52, 20.53], [-2.97, 7.08, 20.53], [2.91, 3.8, 21.52], [0.15, 1.73, 21.52], [2.83, 4.14, 23.37], [0.07, 1.39, 23.37], [4.36, 5.42, 23.37], [-3.91, 5.65, 23.37], [1.41, 2.85, 23.76], [-1.35, 8.22, 23.76], [-2.73, 6.91, 25.47], [0.03, 4.16, 25.47], [0.13, 1.16, 25.47], [2.89, 4.38, 25.47], [-1.34, 8.24, 27.12], [1.4, 2.84, 27.24], [0.09, 1.39, 27.57], [2.81, 4.15, 27.55], [-3.96, 5.61, 27.46], [4.35, 5.42, 27.56], [0.14, 1.43, 29.48], [3.09, 3.81, 29.39], [0.92, 3.04, 30.93], [-0.42, 10.0, 30.09], [3.84, 5.12, 31.67], [0.65, 6.04, 31.71], [1.39, 5.88, 6.81], [-1.36, 5.21, 6.81], [-0.22, 0.95, 7.92], [-2.98, 4.6, 7.9], [2.87, 6.31, 9.22], [0.11, 10.29, 9.22], [2.83, 6.89, 11.02], [0.07, 9.71, 11.02], [-1.22, 2.71, 10.96], [1.53, 8.35, 10.96], [1.44, 5.57, 11.48], [-1.31, 5.49, 11.48], [-2.73, 4.14, 13.09], [0.03, 6.92, 13.09], [0.13, 9.46, 13.09], [2.89, 7.14, 13.09], [-1.35, 5.45, 14.81], [1.41, 5.62, 14.81], [1.6, 8.42, 15.19], [-1.15, 2.65, 15.19], [0.07, 9.69, 15.2], [2.83, 6.91, 15.2], [0.15, 10.03, 17.04], [2.91, 6.57, 17.04], [-2.97, 4.32, 18.04], [-0.21, 1.22, 18.04], [1.3, 8.35, 19.25], [-1.46, 2.71, 19.25], [-1.46, 5.48, 19.31], [1.3, 5.59, 19.31], [-0.21, 3.98, 20.53], [2.55, 7.08, 20.53], [-2.61, 3.8, 21.52], [0.15, 7.27, 21.52], [-2.69, 4.14, 23.37], [0.07, 6.93, 23.37], [-1.15, 5.42, 23.37], [1.6, 5.65, 23.37], [1.41, 8.38, 23.76], [-1.35, 2.68, 23.76], [2.79, 6.91, 25.47], [0.03, 9.69, 25.47], [0.13, 6.69, 25.47], [-2.63, 4.38, 25.47], [-1.32, 2.7, 27.22], [1.44, 8.34, 27.06], [0.06, 6.96, 27.54], [-2.69, 4.14, 27.57], [1.57, 5.63, 27.6], [-1.19, 5.47, 27.59], [0.22, 7.56, 29.35], [-2.95, 3.73, 29.35], [2.07, 7.46, 30.57], [-2.33, 6.15, 31.27], [-1.2, 2.8, 31.69], [1.01, 9.0, 31.65], [-0.42, 4.5, 45.1], [-2.62, 3.39, 45.09], [-2.08, 5.05, 43.06], [-0.97, 2.84, 42.55], [-3.73, 5.6, 40.92], [-2.63, 3.39, 40.29], [-2.08, 5.05, 38.31], [-0.97, 2.84, 38.31], [-0.42, 4.5, 36.33], [-2.62, 3.4, 35.71], [-2.09, 5.05, 34.05], [1.23, 9.46, 33.46], [3.99, 6.71, 45.1], [1.79, 5.61, 45.09], [2.34, 7.26, 43.06], [3.44, 5.05, 42.55], [0.68, 7.82, 40.92], [1.79, 5.6, 40.29], [2.34, 7.26, 38.31], [3.44, 5.05, 38.3], [3.99, 6.71, 36.31], [1.78, 5.59, 35.71], [2.34, 7.26, 34.15], [0.15, 6.15, 33.4], [2.89, 3.39, 45.1], [0.69, 2.29, 45.09], [1.23, 3.94, 43.06], [-3.18, 7.26, 42.55], [-0.42, 4.5, 40.92], [0.68, 2.28, 40.29], [1.23, 3.94, 38.31], [-3.18, 7.26, 38.3], [2.89, 3.38, 36.31], [0.69, 2.3, 35.69], [1.24, 3.95, 34.07], [-0.98, 2.81, 33.47], [-3.73, 5.6, 45.1], [-0.42, 10.03, 45.09], [0.13, 0.62, 43.06], [1.23, 9.48, 42.55], [3.99, 6.71, 40.92], [-0.42, 10.03, 40.29], [0.13, 0.62, 38.31], [1.24, 9.48, 38.3], [-3.73, 5.61, 36.29], [-0.42, 10.02, 35.7], [0.14, 0.61, 34.1], [3.49, 5.05, 33.43], [0.68, 7.82, 45.1], [-1.52, 6.71, 45.09], [-0.97, 8.37, 43.06], [0.13, 6.16, 42.55], [2.89, 3.39, 40.92], [-1.52, 6.71, 40.29], [-0.97, 8.37, 38.31], [0.13, 6.16, 38.31], [0.69, 7.82, 36.31], [-1.53, 6.7, 35.65], [-0.99, 8.37, 34.08], [-3.21, 7.28, 33.58]], "largest_force_eV_per_A": 0.026}, "notes_on_the_results": {"warnings": ["SrBi₂Ta₂O₉'s bare levels, and so the dipole, are those of its partly filled plane, and may be far from a real surface's. So may the line-up, where the crystals hardly bond.", "The joined cell has rearranged, moving an atom of O in SrBi₂Ta₂O₉ by 3.3 Å, and another search could end elsewhere.", "The crystals have begun to react or mix, and the values include that. These atoms have lost at least half of their shortest bonds to their own crystal, and are bonded to the other: 2 O of SrBi₂Ta₂O₉ (from Bi to Ti) and 1 Bi of SrBi₂Ta₂O₉ (from O to Ti)."]}, "run_times": ["structure search with the learned potential PET-MAD and D3 (172 atoms): 550 s on 16 vCPUs (AMD EPYC).", "r²SCAN+rVV10 potentials and edges of a bulk crystal in our DFT code (28 atoms): 16 s on 16 vCPUs (AMD EPYC).", "HSE06 band edges of a bulk crystal in our DFT code (28 atoms): 33 s on 60 vCPUs (AMD EPYC).", "r²SCAN+rVV10 relaxation of a slab in our DFT code, 7 runs (60 to 172 atoms): 46 to 577 s each on 16 vCPUs (Intel Xeon).", "r²SCAN+rVV10 single point of a slab in our DFT code, 7 runs (60 to 172 atoms): 38 to 730 s each on 16 vCPUs (Intel Xeon)."]}